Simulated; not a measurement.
{"formula": "RaTiO3", "space_group": "Pm-3m", "property": "effective masses", "method": {"name": "r²SCAN without spin–orbit coupling or phonons, as the bare bands' conductivity masses, averaged over each edge's carriers at 300 K", "program": "The DFT code and BoltzTraP2 26.3.1", "known_error": "In our tests against HSE06 with spin–orbit coupling, r²SCAN's mean masses were 8% off for the electrons of 12 semiconductors and 13% off for the holes of nine, which were mostly too light."}, "notes": ["The distance to the next band is the least at one k-point, among the states within 0.1 eV of the edge.", "Spin–orbit coupling on its heavy atoms can change the masses markedly.", "Spin–orbit coupling splits a degenerate valence top, and in our tests on nine cubic crystals made the holes' density-of-states mass 1.8 times lighter.", "The remaining notes are on the crystal's structure and ground state.", "Nearly all the compounds of Ra from which the hull is built are copies of like elements' compounds, so a missing competing phase is likelier than usual.", "The gap in r²SCAN is typically 20 to 30% too narrow, by our tests.", "With spin–orbit coupling a gap in r²SCAN is usually too narrow, so it needn't be nearer the real one than the gap without."], "caution": "The crystal's structure or ground state is in some doubt; see the notes after the results.", "values": {"electron_mass_mₑ": 0.76, "electron_density_of_states_mass_mₑ": 3.2, "effective_density_of_conduction_states_at_300_K_per_cm3": 1.4e+20, "conduction_bottom_at": "Γ", "distance_to_the_next_conduction_band_eV": 0.0, "hole_mass_mₑ": 1.3, "hole_density_of_states_mass_mₑ": 2.4, "effective_density_of_valence_states_at_300_K_per_cm3": 9.5e+19, "valence_top_at": "Γ", "distance_to_the_next_valence_band_eV": 0.0}, "structure": {"cell": {"a": 4.05}, "sites": [["Ra", "1a", 0, 0, 0], ["Ti", "1b", 0.5, 0.5, 0.5], ["O", "3c", 0, 0.5, 0.5]], "relaxed_in": "r²SCAN", "starting_structure": "a guess, made by putting other elements into another crystal's structure, with its cell estimated from like compounds, by learned potentials and a fit to DFT's volumes"}, "ground_state": {"method": "r²SCAN", "program": "dft", "energy_above_hull_meV_per_atom": 28, "magnetic_order": "none"}, "notes_on_the_results": {"notes": ["Three bands meet at the conduction bottom, to within 5 meV.", "Three bands meet at the valence top, to within 5 meV.", "The remaining notes are on the crystal's structure and ground state.", "The crystal lies 28 meV per atom above another structure of this formula, one built by analogy with a form of BaTiO₃, in space group Amm2."]}, "run_times": {"this_property": ["r²SCAN single point with band energies, 7 runs (5 atoms, 128 k-points): from 3 s (bands at 1 k-point) to 14 s (bands at 320 k-points) on 4 vCPUs (Intel Xeon), summing to 55 s.", "BoltzTraP2, band interpolation and Boltzmann transport (5 atoms, 6 bands, 495 irreducible k-points): 24 s on 4 vCPUs (Intel Xeon).", "Together these used 5.3 vCPU-minutes."]}}